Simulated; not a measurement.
{"formula": "Hf2Rh5Ir", "space_group": "Pbam", "property": "Bader charges", "method": {"name": "r²SCAN, with Bader's analysis of the density", "program": "our DFT code", "known_error": "In our tests on over 100 crystals, our DFT code's and VASP's mean charges of an element differed by 0.01 e in the median, and by about 0.3 e at most, in perchlorates, where our DFT code's match a calculation with all the electrons."}, "notes": ["A Bader charge is not an oxidation state: in a salt it's usually smaller, and in an alloy it also counts how the atoms share the space.", "Our own script averages the atoms' charges, and gives any maximum of the density on a bond between two like atoms of a non-metal or metalloid to those atoms.", "Electrons between the atoms, as in an electride, count as an atom's unless the density has a maximum there.", "The values leave out spin–orbit coupling."], "values": {"mean_charges_e": {"Hf": 1.81, "Rh": -0.56, "Ir": -0.84}, "mean_basin_volumes_Å3": {"Hf": 11.5, "Rh": 15.9, "Ir": 17.9}}, "structure": {"cell": {"a": 5.543, "b": 11.088, "c": 3.922}, "sites": [["Hf", "4g", 0.2484, 0.1256, 0], ["Rh", "2b", 0, 0, 0.5], ["Rh", "4g", 0.2489, 0.3759, 0], ["Rh", "4h", 0.0015, 0.7489, 0.5], ["Ir", "2d", 0, 0.5, 0.5]], "relaxed_in": "r²SCAN", "starting_structure": "a guess, made by putting other elements into another crystal's structure, and relaxing or resizing it with learned potentials"}, "ground_state": {"method": "r²SCAN", "program": "our DFT code", "energy_above_hull_meV_per_atom": 0, "magnetic_order": "none"}, "run_times": {"this_property": ["Our DFT code, r²SCAN single point with Bader charges (16 atoms, 378 k-points): 42 s on 16 vCPUs (Intel Xeon)."]}}